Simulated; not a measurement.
{"series": "In at the grain boundaries of Mo (bcc)", "what_changes": "the boundary", "about": "These values are gathered from the members' own records, and the series may have further members that aren't given here. A pair of members is compared in the methods that have both. The methods disagree on it if two put it in opposite orders, each by more than any stated margin, and it's otherwise too close to tell if one is within that margin. Signs are counted likewise. A percentage is null where the mean size is within the margin. Agreement between methods doesn't show that they're right.", "quantities": [{"quantity": "segregation energy, in eV: the guest's lowest form at the boundary less its lowest in the bulk, so negative where it's bound", "methods_and_checks": ["r²SCAN relaxations, from a learned potential's search, with the other methods as single points on those structures, scaled to their own lattices. They're at 0 K, with one guest in a small periodic cell. In our tests on 14 cases in metals, twice the area moved the lowest segregation energy by 0.04 eV on average (6% of the mean size, and at most 0.20 eV), and the change in the work of separation by 0.05 eV on average (5% of the mean size, and at most 0.39 eV). Harder searches on other potentials found a form over 0.05 eV lower, in the bulk or at the boundary, in none of 40 random cases, and on the faces in 1 of 40. This sort missed its lab check, of segregation energies in metals. Differences between guests' enthalpies in one metal were off by 0.43 eV, or 139% of their measured size. The median of three of our higher-energy boundaries stood for a polycrystal. Ours is the lowest site's energy at 0 K, while a measurement is made hot, and averages over many sites."], "members": [{"member": "Σ3 (112)[1-10] symmetric tilt boundary", "r²SCAN": -0.23, "PBEsol": -0.2, "RPBE": -0.21}, {"member": "Σ3 (110) twist boundary", "r²SCAN": -0.13, "PBEsol": -0.1, "RPBE": -0.11}, {"member": "Σ5 (310)[001] symmetric tilt boundary", "r²SCAN": -0.61, "PBEsol": -0.6, "RPBE": -0.62}, {"member": "Σ13 (431)[-111] symmetric tilt boundary", "r²SCAN": -0.79, "PBEsol": -0.78, "RPBE": -0.8}, {"member": "Σ11 (332)[1-10] symmetric tilt boundary", "r²SCAN": -0.74, "PBEsol": -0.75, "RPBE": -0.76}, {"member": "Σ13 (510)[001] symmetric tilt boundary", "r²SCAN": -1.31, "PBEsol": -1.27, "RPBE": -1.29}, {"member": "Σ7 (321)[-111] symmetric tilt boundary", "r²SCAN": -0.91, "PBEsol": -0.91, "RPBE": -0.94}, {"member": "Σ3 (111)[1-10] symmetric tilt boundary", "r²SCAN": -1.17, "PBEsol": -1.03, "RPBE": -1.08}, {"member": "Σ11 (113)[1-10] symmetric tilt boundary", "r²SCAN": -1.53, "PBEsol": -1.48, "RPBE": -1.5}, {"member": "Σ17 (530)[001] symmetric tilt boundary", "r²SCAN": -0.75, "PBEsol": -0.74, "RPBE": -0.77}, {"member": "Σ9 (114)[1-10] symmetric tilt boundary", "r²SCAN": -1.45, "PBEsol": -1.41, "RPBE": -1.44}, {"member": "Σ19 (116)[1-10] symmetric tilt boundary", "r²SCAN": -1.33, "PBEsol": -1.32, "RPBE": -1.32}, {"member": "Σ5 (210)[001] symmetric tilt boundary", "r²SCAN": -1.12, "PBEsol": -1.02, "RPBE": -1.07}, {"member": "Σ9 (221)[1-10] symmetric tilt boundary", "r²SCAN": -1.26, "PBEsol": -1.21, "RPBE": -1.27}, {"member": "Σ5 (001) twist boundary", "r²SCAN": -0.75, "PBEsol": -0.69, "RPBE": -0.73}], "agreement": {"margin": 0.05, "all methods": {"on_each_member's_sign": {"agree": 15, "disagree": 0}, "on_each_pair's_order": {"agree": 95, "disagree": 0, "too_close_to_tell": 10}}, "PBEsol against r²SCAN": {"on_each_member's_sign": {"agree": 15, "disagree": 0}, "on_each_pair's_order": {"agree": 96, "disagree": 0, "too_close_to_tell": 9}, "mean_difference": 0.038, "mean_absolute_difference_as_percent_of_the_mean_size": 4.2, "mean_absolute_difference_in_changes_between_members_as_percent_of_their_mean_size": 8.8}, "RPBE against r²SCAN": {"on_each_member's_sign": {"agree": 15, "disagree": 0}, "on_each_pair's_order": {"agree": 95, "disagree": 0, "too_close_to_tell": 10}, "mean_difference": 0.0113, "mean_absolute_difference_as_percent_of_the_mean_size": 2.6, "mean_absolute_difference_in_changes_between_members_as_percent_of_their_mean_size": 7.0}}}, {"quantity": "change in the ideal work of separation, in eV for each guest, when the boundary is parted into two free faces, with the guest in its lowest form on or just under either face", "methods_and_checks": ["r²SCAN relaxations, from a learned potential's search, with the other methods as single points on those structures, scaled to their own lattices. They're at 0 K, with one guest in a small periodic cell. In our tests on 14 cases in metals, twice the area moved the lowest segregation energy by 0.04 eV on average (6% of the mean size, and at most 0.20 eV), and the change in the work of separation by 0.05 eV on average (5% of the mean size, and at most 0.39 eV). Harder searches on other potentials found a form over 0.05 eV lower, in the bulk or at the boundary, in none of 40 random cases, and on the faces in 1 of 40. This sort passed its lab check, of the sign of a guest's effect on cohesion in metals. Most of those measurements are loose, and the size of the change is unchecked."], "members": [{"member": "Σ3 (112)[1-10] symmetric tilt boundary", "r²SCAN": -2.06, "PBEsol": -2.08, "RPBE": -2.04}, {"member": "Σ3 (110) twist boundary", "r²SCAN": -2.05, "PBEsol": -2.08, "RPBE": -2.05}, {"member": "Σ5 (310)[001] symmetric tilt boundary", "r²SCAN": -2.17, "PBEsol": -2.17, "RPBE": -2.11}, {"member": "Σ13 (431)[-111] symmetric tilt boundary", "r²SCAN": -1.67, "PBEsol": -1.67, "RPBE": -1.62}, {"member": "Σ11 (332)[1-10] symmetric tilt boundary", "r²SCAN": -1.68, "PBEsol": -1.72, "RPBE": -1.66}, {"member": "Σ13 (510)[001] symmetric tilt boundary", "r²SCAN": -1.55, "PBEsol": -1.52, "RPBE": -1.46}, {"member": "Σ7 (321)[-111] symmetric tilt boundary", "r²SCAN": -1.57, "PBEsol": -1.56, "RPBE": -1.5}, {"member": "Σ3 (111)[1-10] symmetric tilt boundary", "r²SCAN": -1.17, "PBEsol": -1.25, "RPBE": -1.24}, {"member": "Σ11 (113)[1-10] symmetric tilt boundary", "r²SCAN": -1.09, "PBEsol": -1.14, "RPBE": -1.08}, {"member": "Σ17 (530)[001] symmetric tilt boundary", "r²SCAN": -2.05, "PBEsol": -2.05, "RPBE": -1.99}, {"member": "Σ9 (114)[1-10] symmetric tilt boundary", "r²SCAN": -1.36, "PBEsol": -1.36, "RPBE": -1.31}, {"member": "Σ19 (116)[1-10] symmetric tilt boundary", "r²SCAN": -1.53, "PBEsol": -1.51, "RPBE": -1.47}, {"member": "Σ5 (210)[001] symmetric tilt boundary", "r²SCAN": -1.74, "PBEsol": -1.85, "RPBE": -1.77}, {"member": "Σ9 (221)[1-10] symmetric tilt boundary", "r²SCAN": -1.36, "PBEsol": -1.46, "RPBE": -1.34}, {"member": "Σ5 (001) twist boundary", "note": "The host's moves on the faces count from a stored cell, which moves by up to 0.5 Å with no guest.", "r²SCAN": -1.94, "PBEsol": -2.07, "RPBE": -1.96}], "agreement": {"margin": 0.05, "all methods": {"on_each_member's_sign": {"agree": 15, "disagree": 0}, "on_each_pair's_order": {"agree": 93, "disagree": 0, "too_close_to_tell": 12}}, "PBEsol against r²SCAN": {"on_each_member's_sign": {"agree": 15, "disagree": 0}, "on_each_pair's_order": {"agree": 93, "disagree": 0, "too_close_to_tell": 12}, "mean_difference": -0.0333, "mean_absolute_difference_as_percent_of_the_mean_size": 2.5, "mean_absolute_difference_in_changes_between_members_as_percent_of_their_mean_size": 14.5}, "RPBE against r²SCAN": {"on_each_member's_sign": {"agree": 15, "disagree": 0}, "on_each_pair's_order": {"agree": 96, "disagree": 0, "too_close_to_tell": 9}, "mean_difference": 0.026, "mean_absolute_difference_as_percent_of_the_mean_size": 2.5, "mean_absolute_difference_in_changes_between_members_as_percent_of_their_mean_size": 12.5}}}]}